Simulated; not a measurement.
{"formula": "LiSr3TcO6", "space_group": "R-3c", "property": "magnetic ordering temperature, exchange couplings and magnons", "method": {"name": "r²SCAN fit to collinear orders' energies, with a classical Monte Carlo", "program": "The DFT code and UppASD 6.0.2", "known_error": "On insulators in our tests, it came within a quarter of the measured ordering temperature for 8 of 17, and was mostly too high."}, "notes": ["These values belong to the calculated collinear order, which may well not be the real one, and another order would have others.", "The couplings are from the energies of collinear orders, with the relaxed crystal held. 12 runs were made, in cells of up to 44 atoms. The k-meshes have 45 to 80 points. The order's distortion, which is averaged out of the structure, is left out of these runs too. It lowers the calculated order, so the model can understate that order's stability and its ordering temperature.", "The Curie–Weiss temperature is much rougher than an ordering temperature, and can have the wrong sign where couplings compete.", "With the same couplings, quantum spins S would have mean-field and Curie–Weiss temperatures (S + 1)/S times as large as these classical ones.", "The remaining notes are on the crystal's structure and ground state.", "r²SCAN can choose the wrong magnetic order, or give one to a crystal that really has none."], "caution": "Some of these results are doubtful; see the notes after them.", "values": {"neel_temperature_K": null}, "structure": {"cell": {"a": 9.673, "c": 11.095}, "sites": [["Li", "6a", 0, 0, 0.25], ["Sr", "18e", 0.3578, 0, 0.25], ["Tc", "6b", 0, 0, 0], ["O", "36f", 0.0216, 0.1739, 0.395]], "relaxed_in": "r²SCAN", "starting_structure": "a guess, made by putting other elements into another crystal's structure, and relaxing or resizing it with learned potentials"}, "ground_state": {"method": "r²SCAN", "program": "dft", "energy_above_hull_meV_per_atom": 0, "magnetic_order": "antiferromagnetic"}, "notes_on_the_results": {"notes": ["The fit is too poor for any of the figures below to be given as a value. Such a misfit comes from couplings of more than two spins, from orbitals that are filled differently in different orders, or from longer couplings than could be fitted.", "They are fitted to E = −Σ J e·e over pairs of unit vectors, so a positive J favours parallel spins. There are 4 couplings, out to 9.3 Å, which take in those of longer bonds. Of the couplings, 3 are too small to tell from none, and taken as none. The fit misses the energies by 6.0 meV per spin, where those energies span 34 meV per spin. The spins are Tc 2.0 μB, by the orders' net moments.", "The chief couplings in meV, each with the first atom's number of such neighbours and how their spins lie: Tc–Tc +5.18 (6 at 5.88 Å, 67% opposed).", "All of one atom's couplings add up to: Tc −10.4 meV. In such a sum each counts as positive where it favours this order. In the model, parallel spins lie 21 meV per spin below this order, with the structure held.", "Cooled in UppASD, the model ends in another collinear order, 21 meV per spin below this order. In that state the Tc–Tc pairs at 5.88 Å that are opposed in this order have a mean cosine of +1.00.", "In a classical Monte Carlo (UppASD) the cooled state orders at 86 K, against 120 K in mean field. That state isn't the collinear order that was calculated. The Curie–Weiss temperature is +120 K for these classical spins.", "The remaining notes are on the crystal's structure and ground state.", "A distortion to a lower symmetry strains the crystal by up to 1.4% and shifts atoms by up to 0.08 Å, which is averaged out in the structure that is given.", "Without a U, the gap in r²SCAN of a compound with moments on an open d shell can be several times too narrow."]}, "run_times": {"this_property": ["r²SCAN single point, 11 runs (spin-polarised): from 14 s (22 atoms, 80 k-points) to 2.9 min (44 atoms, 45 k-points) on 16 vCPUs, summing to 10 min.", "r²SCAN single point (22 atoms, 80 k-points, spin-polarised): 46 s on 4 vCPUs (Intel Xeon).", "UppASD, classical Heisenberg Monte Carlo temperature scan with the model's ground state (4 spins and 12 couplings per cell, supercells of some thousands of spins): 26 s on 16 vCPUs (AMD EPYC).", "Together these used 2.9 vCPU-hours."]}}